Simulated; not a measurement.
{"series": "Ordered monolayers: R = biphenyl-4-yl; bare NiAl(110); 4.33 molecules per nm²", "what_changes": "the head", "about": "These values are gathered from the members' own records, and the series may have further members that aren't given here. A pair of members is compared in the methods that have both. The methods disagree on it if two put it in opposite orders, each by more than any stated margin, and it's otherwise too close to tell if one is within that margin. Signs are counted likewise. A percentage is null where the mean size is within the margin. Agreement between methods doesn't show that they're right.", "quantities": [{"quantity": "the energy of the equation, per molecule, in eV", "methods_and_checks": ["Plane-wave PAW DFT in VASP 6.6.1, at 0 K with no vibrations. rev-vdW-DF2 relaxed the structures, and r²SCAN+rVV10, optB88-vdW and BEEF-vdW are single points on those. These calculations missed our marks against measured monolayers, as their changes of work function are off by 69 to 87%, mostly too negative, and their energies are unchecked. A second, harder search of 55 random layers found a packing over 0.1 eV lower for 3 of them, by up to 0.3 eV (16%). It moved their changes of work function, which depend strongly on the packing, by about 0.14 eV (12%) on average, and by up to 1.6 eV."], "members": [{"member": "R–COOH → RCOO* + ½ H₂", "rev-vdW-DF2": -2.22, "r²SCAN+rVV10": -2.26, "optB88-vdW": -2.63, "BEEF-vdW": -1.97}, {"member": "R–SH → RS* + ½ H₂", "rev-vdW-DF2": -1.84, "r²SCAN+rVV10": -2.0, "optB88-vdW": -2.03, "BEEF-vdW": -1.32}], "agreement": {"margin": 0.1, "all methods": {"on_each_member's_sign": {"agree": 2, "disagree": 0}, "on_each_pair's_order": {"agree": 1, "disagree": 0}}, "r²SCAN+rVV10 against rev-vdW-DF2": {"on_each_member's_sign": {"agree": 2, "disagree": 0}, "on_each_pair's_order": {"agree": 1, "disagree": 0}, "mean_difference": -0.1, "mean_absolute_difference_as_percent_of_the_mean_size": 4.9, "mean_absolute_difference_in_changes_between_members_as_percent_of_their_mean_size": 31.6}, "optB88-vdW against rev-vdW-DF2": {"on_each_member's_sign": {"agree": 2, "disagree": 0}, "on_each_pair's_order": {"agree": 1, "disagree": 0}, "mean_difference": -0.3, "mean_absolute_difference_as_percent_of_the_mean_size": 14.8, "mean_absolute_difference_in_changes_between_members_as_percent_of_their_mean_size": 57.9}, "BEEF-vdW against rev-vdW-DF2": {"on_each_member's_sign": {"agree": 2, "disagree": 0}, "on_each_pair's_order": {"agree": 1, "disagree": 0}, "mean_difference": 0.385, "mean_absolute_difference_as_percent_of_the_mean_size": 19.0, "mean_absolute_difference_in_changes_between_members_as_percent_of_their_mean_size": 71.1}}}, {"quantity": "the change of work function, in eV", "methods_and_checks": ["Plane-wave PAW DFT in VASP 6.6.1, at 0 K with no vibrations. rev-vdW-DF2 relaxed the structures, and r²SCAN+rVV10, optB88-vdW and BEEF-vdW are single points on those. These calculations missed our marks against measured monolayers, as their changes of work function are off by 69 to 87%, mostly too negative, and their energies are unchecked. A second, harder search of 55 random layers found a packing over 0.1 eV lower for 3 of them, by up to 0.3 eV (16%). It moved their changes of work function, which depend strongly on the packing, by about 0.14 eV (12%) on average, and by up to 1.6 eV."], "members": [{"member": "R–COOH → RCOO* + ½ H₂", "rev-vdW-DF2": -2.05, "r²SCAN+rVV10": -2.25, "optB88-vdW": -2.03, "BEEF-vdW": -1.98}, {"member": "R–SH → RS* + ½ H₂", "rev-vdW-DF2": -1.43, "r²SCAN+rVV10": -1.58, "optB88-vdW": -1.38, "BEEF-vdW": -1.33}], "agreement": {"margin": 0.3, "all methods": {"on_each_member's_sign": {"agree": 2, "disagree": 0}, "on_each_pair's_order": {"agree": 1, "disagree": 0}}, "r²SCAN+rVV10 against rev-vdW-DF2": {"on_each_member's_sign": {"agree": 2, "disagree": 0}, "on_each_pair's_order": {"agree": 1, "disagree": 0}, "mean_difference": -0.175, "mean_absolute_difference_as_percent_of_the_mean_size": 10.1, "mean_absolute_difference_in_changes_between_members_as_percent_of_their_mean_size": 8.1}, "optB88-vdW against rev-vdW-DF2": {"on_each_member's_sign": {"agree": 2, "disagree": 0}, "on_each_pair's_order": {"agree": 1, "disagree": 0}, "mean_difference": 0.035, "mean_absolute_difference_as_percent_of_the_mean_size": 2.0, "mean_absolute_difference_in_changes_between_members_as_percent_of_their_mean_size": 4.8}, "BEEF-vdW against rev-vdW-DF2": {"on_each_member's_sign": {"agree": 2, "disagree": 0}, "on_each_pair's_order": {"agree": 1, "disagree": 0}, "mean_difference": 0.085, "mean_absolute_difference_as_percent_of_the_mean_size": 4.9, "mean_absolute_difference_in_changes_between_members_as_percent_of_their_mean_size": 4.8}}}]}